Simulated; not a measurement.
{"formula": "Sr4HfZr3O12", "space_group": "P-1", "property": "phonon spectrum", "method": {"name": "harmonic phonons by finite displacements in r²SCAN", "program": "The DFT code for the forces and phonopy 4.13 for the interpolation, with our own scripts for the force constants and sums", "known_error": "In our tests of r²SCAN on insulators without moments, the highest optical frequency at Γ, without any longitudinal shift, was typically 1.3% from the measured one (91 crystals) and the entropy at 298 K 1.2% (62), with nine in ten within about 6 and 4%, but one soft polar mode was 30% too low."}, "notes": ["The force constants are from frozen waves at 8 distinct wavevectors, on a superlattice that is at least 11 Å across.", "The LO–TO splitting is from Born charges and ε∞ found by perturbation theory with r²SCAN.", "The sums over the modes are given whether or not the crystal survives to each temperature, and leave out anharmonicity and thermal expansion.", "An instability between the calculated wavevectors could be missed, as could a weak one to a uniform strain.", "The Debye temperature is that of a Debye spectrum with the same mean frequency, and can lie far from the usual one, which rests on the sound waves.", "The dispersion's lines are in the reciprocal axes of the conventional cell, and run from Γ up to the wave that doubles the primitive cell. A point with * is interpolated, which is least sure for the lowest branches, and can make a real mode imaginary. At ζ = 0 the longitudinal modes have their shift for that direction.", "Wavevectors q are in the reciprocal axes of the conventional cell.", "The values leave out spin–orbit coupling.", "The remaining notes are on the crystal's structure and ground state.", "The gap in r²SCAN is typically 20 to 30% too narrow, by our tests."], "values": {"has_imaginary_modes": false, "highest_frequency_cm-1": 794, "optical_frequencies_at_gamma_cm-1": [94, 95, 96, 103, 108, 111, 119, 122, 127, 130, 133, 135, 142, 142, 146, 149, 159, 174, 189, 198, 202, 203, 210, 215, 236, 242, 246, 254, 260, 264, 282, 292, 300, 310, 311, 317, 321, 327, 361, 380, 391, 404, 412, 440, 456, 474, 481, 497, 499, 505, 516, 547, 552, 562, 726, 766, 794], "frequencies_at_zone_boundary_cm-1": {"q = (0, 0, 1/2)": [66, 66, 70, 73, 98, 102, 105, 109, 116, 120, 121, 124, 125, 130, 143, 146, 157, 164, 164, 172, 173, 178, 195, 202, 220, 231, 234, 235, 237, 238, 258, 263, 268, 274, 293, 299, 305, 309, 315, 326, 372, 381, 394, 401, 423, 425, 430, 438, 486, 496, 502, 511, 522, 529, 547, 561, 714, 722, 779, 784], "q = (1/2, 1/2, 0)": [71, 71, 84, 86, 96, 96, 106, 108, 112, 112, 112, 120, 123, 130, 141, 142, 145, 145, 185, 187, 190, 193, 196, 198, 222, 224, 238, 245, 260, 262, 262, 266, 282, 285, 301, 305, 327, 329, 332, 333, 353, 364, 364, 376, 440, 441, 454, 457, 471, 472, 491, 494, 496, 499, 555, 559, 725, 726, 767, 767], "q = (1/2, 0, 0)": [75, 79, 84, 89, 95, 97, 100, 104, 107, 107, 122, 130, 130, 133, 146, 150, 155, 171, 172, 183, 184, 192, 197, 203, 215, 223, 225, 246, 248, 254, 264, 273, 284, 294, 298, 302, 303, 323, 329, 331, 358, 362, 363, 368, 438, 447, 449, 454, 490, 494, 515, 516, 528, 534, 537, 544, 733, 740, 766, 768], "q = (1/2, 0, 1/2)": [77, 79, 86, 87, 88, 90, 100, 101, 105, 106, 112, 115, 136, 140, 156, 165, 167, 173, 177, 184, 191, 192, 200, 213, 224, 225, 226, 229, 240, 264, 269, 272, 281, 289, 290, 295, 324, 328, 330, 337, 354, 358, 363, 367, 439, 442, 445, 447, 517, 517, 523, 523, 526, 529, 533, 536, 750, 752, 755, 760], "q = (0, 1/2, 1/2)": [79, 82, 82, 83, 91, 95, 95, 96, 111, 112, 114, 114, 150, 157, 160, 164, 172, 179, 183, 186, 194, 201, 215, 218, 219, 233, 239, 241, 244, 257, 261, 263, 273, 283, 284, 286, 336, 340, 342, 346, 359, 362, 362, 368, 423, 426, 430, 432, 521, 523, 524, 524, 526, 533, 534, 540, 750, 751, 755, 759], "q = (0, 1/2, 0)": [84, 87, 89, 92, 94, 96, 96, 100, 105, 105, 125, 126, 128, 141, 156, 160, 172, 174, 175, 182, 182, 187, 213, 218, 228, 235, 237, 238, 251, 271, 272, 274, 276, 289, 293, 296, 297, 298, 331, 342, 361, 366, 381, 385, 413, 424, 437, 443, 490, 494, 521, 523, 535, 536, 542, 542, 733, 740, 765, 768], "q = (1/2, 1/2, 1/2)": [87, 90, 91, 91, 95, 98, 99, 100, 105, 111, 112, 113, 122, 125, 142, 142, 171, 179, 180, 180, 187, 197, 198, 198, 225, 234, 244, 245, 264, 266, 268, 272, 294, 308, 309, 313, 319, 323, 325, 326, 349, 350, 359, 360, 440, 444, 452, 452, 481, 481, 489, 492, 533, 534, 538, 544, 744, 748, 750, 752]}, "dispersion_cm-1": {"(ζ, 0, 0)": {"ζ = 0": [0, 0, 0, 95, 96, 97, 103, 108, 111, 119, 121, 127, 130, 133, 135, 142, 142, 146, 156, 159, 174, 189, 199, 202, 210, 215, 234, 242, 245, 254, 255, 262, 280, 282, 292, 301, 310, 317, 321, 327, 359, 380, 391, 404, 412, 428, 440, 456, 474, 481, 498, 499, 505, 547, 552, 562, 708, 726, 767, 794], "ζ = 1/4*": [51, 52, 82, 95, 99, 102, 102, 105, 109, 114, 117, 123, 129, 131, 139, 145, 148, 157, 159, 161, 177, 193, 199, 211, 221, 227, 234, 238, 244, 252, 256, 268, 287, 290, 299, 302, 303, 315, 322, 332, 347, 361, 382, 396, 422, 439, 448, 455, 481, 490, 502, 508, 514, 539, 552, 554, 716, 737, 758, 789], "ζ = 1/2": [75, 79, 84, 89, 95, 97, 100, 104, 107, 107, 122, 130, 130, 133, 146, 150, 155, 171, 172, 183, 184, 192, 197, 203, 215, 223, 225, 246, 248, 254, 264, 273, 284, 294, 298, 302, 303, 323, 329, 331, 358, 362, 363, 368, 438, 447, 449, 454, 490, 494, 515, 516, 528, 534, 537, 544, 733, 740, 766, 768]}, "(0, ζ, 0)": {"ζ = 0": [0, 0, 0, 94, 95, 97, 107, 108, 111, 119, 122, 127, 130, 133, 137, 142, 146, 149, 153, 159, 174, 193, 200, 202, 208, 210, 231, 236, 244, 255, 258, 262, 282, 292, 299, 309, 311, 317, 321, 327, 360, 380, 390, 391, 404, 412, 440, 457, 474, 483, 497, 505, 516, 547, 552, 562, 705, 726, 767, 794], "ζ = 1/4*": [53, 54, 82, 89, 98, 100, 103, 109, 112, 113, 117, 124, 130, 135, 143, 144, 155, 159, 165, 175, 180, 196, 199, 208, 218, 224, 242, 247, 249, 256, 266, 271, 280, 284, 290, 301, 305, 316, 321, 340, 354, 367, 395, 400, 403, 408, 441, 451, 480, 501, 503, 505, 521, 541, 552, 556, 714, 736, 758, 789], "ζ = 1/2": [84, 87, 89, 92, 94, 96, 96, 100, 105, 105, 125, 126, 128, 141, 156, 160, 172, 174, 175, 182, 182, 187, 213, 218, 228, 235, 237, 238, 251, 271, 272, 274, 276, 289, 293, 296, 297, 298, 331, 342, 361, 366, 381, 385, 413, 424, 437, 443, 490, 494, 521, 523, 535, 536, 542, 542, 733, 740, 765, 768]}, "(0, 0, ζ)": {"ζ = 0": [0, 0, 0, 94, 95, 97, 103, 108, 115, 119, 122, 130, 130, 133, 139, 142, 146, 148, 150, 159, 174, 190, 200, 203, 203, 215, 232, 241, 246, 255, 260, 261, 282, 287, 292, 300, 311, 317, 321, 327, 361, 379, 391, 404, 407, 412, 440, 456, 474, 481, 497, 499, 516, 547, 552, 562, 707, 726, 767, 794], "ζ = 1/4*": [38, 38, 68, 88, 90, 98, 101, 103, 110, 121, 124, 127, 132, 139, 144, 148, 148, 151, 159, 165, 171, 187, 195, 203, 207, 218, 232, 239, 248, 252, 256, 260, 274, 285, 291, 301, 304, 316, 320, 324, 365, 385, 387, 408, 411, 416, 436, 450, 484, 491, 498, 500, 514, 546, 547, 561, 710, 724, 770, 791], "ζ = 1/2": [66, 66, 70, 73, 98, 102, 105, 109, 116, 120, 121, 124, 125, 130, 143, 146, 157, 164, 164, 172, 173, 178, 195, 202, 220, 231, 234, 235, 237, 238, 258, 263, 268, 274, 293, 299, 305, 309, 315, 326, 372, 381, 394, 401, 423, 425, 430, 438, 486, 496, 502, 511, 522, 529, 547, 561, 714, 722, 779, 784]}}, "density_of_states": {"bin_width_cm-1": 40, "percent_of_modes": [0, 3, 15, 9, 10, 8, 9, 9, 6, 4, 4, 4, 7, 6, 0, 0, 0, 0, 4, 2]}, "mean_frequency_cm-1": 300, "mean_frequency_by_element_cm-1": {"Sr": 129, "Hf": 164, "Zr": 234, "O": 385}, "debye_temperature_of_the_mean_frequency_K": 575, "widest_gap_cm-1": 143, "branch_groups": [{"branches": 48, "range_cm-1": [0, 458], "kinetic_energy_percent": {"O": 50, "Sr": 25, "Zr": 18}}, {"branches": 8, "range_cm-1": [471, 562], "kinetic_energy_percent": {"O": 99}}, {"branches": 4, "range_cm-1": [705, 794], "kinetic_energy_percent": {"O": 97}}], "zero_point_energy_meV_per_atom": 55.8, "vibrational_free_energy_meV_per_atom": {"50 K": 56, "100 K": 54, "200 K": 42, "298 K": 22, "600 K": -77, "1000 K": -265}, "vibrational_entropy_J_per_K_mol_atoms": {"50 K": 1.6, "100 K": 6.3, "200 K": 15.7, "298 K": 23.2, "600 K": 38.8, "1000 K": 51.1}, "isochoric_heat_capacity_J_per_K_mol_atoms": {"50 K": 3.9, "100 K": 9.9, "200 K": 17.1, "298 K": 20.4, "600 K": 23.6, "1000 K": 24.4}, "isochoric_specific_heat_at_298_K_J_per_g_K": 0.411, "mean_on_site_force_constant_N_per_m": {"Sr": 106, "Hf": 368, "Zr": 357, "O": 170}, "rms_displacement_along_one_axis_at_298_K_Å": {"Sr": 0.086, "Hf": 0.056, "Zr": 0.057, "O": 0.089}, "rms_displacement_along_one_axis_at_0_K_Å": {"Sr": 0.041, "Hf": 0.027, "Zr": 0.032, "O": 0.06}, "rms_displacement_by_axis_at_298_K_Å": {"Sr": {"a": 0.083, "b": 0.089, "c": 0.086}, "Hf": {"a": 0.056, "b": 0.056, "c": 0.057}, "Zr": {"a": 0.057, "b": 0.057, "c": 0.058}, "O": {"a": 0.086, "b": 0.091, "c": 0.09}}}, "structure": {"cell": {"a": 5.787, "b": 5.829, "c": 8.198, "alpha": 89.99, "beta": 89.99, "gamma": 90}, "sites": [["Sr", "2i", 0.0065, 0.5296, 0.7507], ["Sr", "2i", 0.4936, 0.0294, 0.7507], ["Hf", "1a", 0, 0, 0], ["Zr", "1b", 0, 0, 0.5], ["Zr", "1e", 0.5, 0.5, 0], ["Zr", "1h", 0.5, 0.5, 0.5], ["O", "2i", 0.0727, 0.0174, 0.2489], ["O", "2i", 0.2135, 0.2862, 0.5385], ["O", "2i", 0.2158, 0.2821, 0.9617], ["O", "2i", 0.2821, 0.784, 0.9615], ["O", "2i", 0.2864, 0.7863, 0.5389], ["O", "2i", 0.4265, 0.5181, 0.2498]], "relaxed_in": "r²SCAN", "starting_structure": "a guess, made by putting other elements into another crystal's structure, and relaxing or resizing it with learned potentials"}, "ground_state": {"method": "r²SCAN", "program": "dft", "energy_above_hull_meV_per_atom": 0, "magnetic_order": "none"}, "notes_on_the_results": {"notes": ["The optical frequencies at Γ are without the shift of the longitudinal modes, which takes none above the highest.", "The zone's boundary is listed only where a wave doubles the cell. The softest mode there has 41% of its kinetic energy on Sr, 33% on Hf, 15% on Zr and 11% on O, and moves the atoms mostly along b."]}, "run_times": {"this_property": ["r²SCAN single point, 73 runs (20 atoms, 32 k-points): 16 to 27 s each on 4 vCPUs (AMD EPYC), summing to 25 min.", "r²SCAN single point, 216 runs (40 atoms, 16 k-points): 9 to 36 s each on 16 vCPUs, summing to 55 min.", "r²SCAN DFPT permittivity and Born charges with their ground state (20 atoms, 36 k-points, further k-points of its own for the field's response): 22 s on 16 vCPUs (AMD EPYC).", "phonopy, phonon spectrum and thermal properties from given force constants (20 atoms): 9 s on 4 vCPUs (AMD EPYC).", "phonopy, phonon density of states from given force constants (20 atoms): 4 s on 4 vCPUs (AMD EPYC).", "phonopy, phonon dispersion from given force constants (20 atoms): 2 s on 4 vCPUs (AMD EPYC).", "Together these used 16 vCPU-hours."]}}